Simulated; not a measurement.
{"material": "I4/mmm MoSi₂(101) on R-3m CaCN₂(01-12)", "family": "metals on semiconductors and insulators", "design": {"substrate": "CaCN2", "film": "MoSi2", "fit": 1}, "method": "One abrupt interface between two stoichiometric slabs in vacuum, at 0 K, with the film strained to the substrate. Indices are on the axes of each space group's standard setting. Each crystal was relaxed beforehand in r²SCAN+rVV10 in VASP. The learned potential PET-MAD ranked its faces and endings, and with D3 chose the arrangement, and but for magnetic metals and some other magnets set the film's thinning and inner displacements and each slab's far face, which DFT holds as they are. r²SCAN+rVV10 in our DFT code (PAW, 480 eV, dipole correction) relaxed up to 6 Å on each side of the interface, and the same atoms of each slab alone, for up to three pairs of endings. The values are those of the pair with the highest work of separation less the cost of its two cuts, which is the potential's less what the bare slabs gain in DFT. Band edges are those of the unstrained bulk crystals in HSE06, plus any spin–orbit shift from r²SCAN in VASP, lined up by the atoms' potentials in each slab's middle, and followed to the interface along any field there.", "check_against_measurements": {"summary": "The barriers were compared with published measurements on 249 pairs, whatever face was measured and with a pair's two barriers related by its measured gap, and were 0.45 eV off for electrons and 0.53 for holes (root mean square), with the largest misses on wide gaps. Their differences between two substrates under one metal beat predicting none, though for electrons only narrowly without the gaps of over 5 eV, but those between two metals on one substrate didn't: they were 0.44 eV off against 0.38, though 70% of those measured at 0.2 eV or more had the right sign. The works were compared with those of 62 pairs, mostly from liquid drops on ceramics or glass and then raised by 28% (the median by which the solid metals' calculated surface energies exceed their liquids' measured surface tensions), and were 0.76 J/m² too high on average, most of all on nitrides, SiC and diamond, and their differences were worse than predicting none (1.04 against 0.54 J/m²). The dipole is unchecked. Where two metals' barriers were calculated to differ by 0.65 eV or more, the measured difference was typically a third of that, so a ranking of metals is the calculation's, and may not hold in real contacts. The 25 electron barriers that were calculated at 0.6 eV or less, with 1.5 eV or more for holes, were 0.5 eV too low on average. About a fifth of the library was added after this comparison: most of its magnets, ordered alloys and semimetals, every crystal of over 24 atoms, and those with Pr, Nd or a noble gas. Eleven electron barriers with those metals, seven of them Cr's, were then 0.77 eV off, or 0.43 without Cr on BN, which was 2.2 eV too low. Three more were stopped unfinished.", "properties": {"electron barrier": {"bar": "missed, with an error in a change of substrate of 0.63 eV, against a bar of 0.40 and 1.31 for predicting no change", "least_change_taken_as_resolved": "0.65 eV"}, "hole barrier": {"bar": "missed, with an error in a change of substrate of 0.80 eV, against a bar of 0.40 and 1.71 for predicting no change", "least_change_taken_as_resolved": "0.8 eV"}}, "failed": {"a barrier's change between two metals on one substrate": "an error of 0.44 eV, against a bar of 0.40 and 0.38 for predicting no change", "work of separation": "an error in a change of 1.04 J/m², against a bar of 0.45 and 0.54 for predicting no change"}}, "known_limit": "Against measurements of liquid metals on crystals with a gap, this method's works of separation did worse than predicting no change. They are those of ideal, clean faces, and can be many times the measured ones, above all on diamond, SiC and nitrides. Our DFT code often warns that a k-mesh, which is shifted off Γ, lacks the crystal's symmetry. For 107 bulk crystals with that warning, the HSE06 gaps were within 0.1 eV of VASP's. Its effect on the slabs is untested.", "warnings": ["Nothing tests how far the two crystals would react in time, or whether this interface could be grown. Other faces, endings or oxygen contents can give very different values."], "caution": "Some of these results are doubtful; see the notes after them.", "substrate": {"formula": "CaCN2", "space_group": "R-3m", "lattice_lengths_A": [3.667, 3.667, 14.834], "face": "(01-12)", "cells_in_the_ending": 1, "outer_planes_before_relaxing": "N, CaC at 0.5 Å, N at 1.0 Å, N at 2.9 Å", "on_the_relaxed_bare_face": "each element's outermost atom lies at a depth of 0.0 Å for N, 0.4 Å for C and 0.4 Å for Ca", "hse06_gap_eV": 4.85, "r2scan_rvv10_gap_without_spin_orbit_coupling_eV": 3.92, "spin_orbit_coupling_included": false, "bare_ionisation_energy_eV": 5.4, "bare_electron_affinity_eV": 0.55}, "film": {"formula": "MoSi2", "space_group": "I4/mmm", "lattice_lengths_A": [3.198, 3.198, 7.817], "face": "(101)", "cells_in_the_ending": 1, "outer_planes_before_relaxing": "Si, Mo at 1.0 Å, Si at 2.0 Å, Si at 3.0 Å", "on_the_relaxed_bare_face": "each element's outermost atom lies at a depth of 0.0 Å for Si and 0.9 Å for Mo", "note": "The lattice lengths are the unstrained crystal's, and the bare levels the strained film's.", "bare_work_function_eV": 5.16}, "fit": "6 cells of MoSi₂(101) on 4 of CaCN₂(01-12), with [010] along [20-2-1], in 78.9 Å² and 184 atoms; the film is strained by +1.8% and −4.4% in the plane and +0.3% along its normal", "values": {"electron_barrier_eV": 2.13, "hole_barrier_eV": 2.73, "work_of_separation_J_per_m2": 0.79, "shortest_distance_across_A": 1.84, "interface_dipole_eV": 2.49}, "standard_errors": {}, "definitions": {"electron_barrier_eV": "The substrate's conduction edge less the Fermi level.", "hole_barrier_eV": "The Fermi level less the substrate's valence edge.", "work_of_separation_J_per_m2": "The energy to part the interface into two relaxed slabs, with the film still strained.", "shortest_distance_across_A": "The shortest distance between an atom of the substrate and one of the film.", "interface_dipole_eV": "How far joining raises the film's levels against the substrate's, from where a common vacuum level puts them."}, "search": ["the learned potential PET-MAD, with D3's dispersion, relaxed 32 placings, and has a work of separation of 0.91 J/m² for this one", "CaCN₂ ends, before relaxing and in one cell of its face, in N, CaC at 0.5 Å, N at 1.0 Å, N at 2.9 Å", "MoSi₂ ends, before relaxing and in one cell of its face, in Si, Mo at 1.0 Å, Si at 2.0 Å, Si at 3.0 Å"], "other_endings": [], "bonding": "shortest distance across 1.84 Å (Si–N, the film's atom first); contacts within 1.17 times their covalent radii and 0.7 Å of both atoms' shortest: Si–N 3.8 per nm² at 1.84–2.05 Å, Mo–N 2.5 per nm² at 2.39–2.60 Å, Si–Ca 5.1 per nm² at 2.89–3.15 Å, Mo–Ca 2.5 per nm² at 3.41–3.43 Å", "structure": {"cell_A": [[3.667, 5.379, 0.0], [-11.001, 5.379, 0.0], [0.0, 0.0, 44.8]], "symbols": "N Ca C N N Ca C N N Ca C N N Ca C N N Ca C N N Ca C N N Ca C N N Ca C N N Ca C N N Ca C N N Ca C N N Ca C N N Ca C N N Ca C N N Ca C N N Ca C N N Ca C N N Ca C N N Ca C N N Ca C N N Ca C N N Ca C N N Ca C N N Ca C N N Ca C N N Ca C N N Ca C N N Ca C N Si Mo Si Si Mo Si Si Mo Si Si Mo Si Si Mo Si Si Mo Si Si Mo Si Si Mo Si Si Mo Si Si Mo Si Si Mo Si Si Mo Si Si Mo Si Si Mo Si Si Mo Si Si Mo Si Si Mo Si Si Mo Si Si Mo Si Si Mo Si Si Mo Si Si Mo Si Si Mo Si Si Mo Si", "substrate_atoms": 112, "positions_from_the_learned_potential_A": [[-5.5, 7.06, 6.87], [-7.33, 8.53, 7.31], [-5.5, 5.9, 7.23], [-9.16, 4.72, 7.62], [-7.33, 8.34, 9.71], [-9.17, 4.52, 10.13], [-7.33, 7.21, 10.17], [-3.67, 6.07, 10.63], [-5.5, 9.58, 12.59], [-7.33, 5.76, 13.07], [-5.5, 8.45, 13.07], [-5.5, 7.32, 13.56], [-7.33, 5.45, 15.51], [-5.5, 7.01, 15.99], [-7.33, 9.7, 15.99], [-3.67, 8.57, 16.48], [-5.5, 6.7, 18.43], [-7.33, 8.26, 18.91], [-5.5, 5.57, 18.91], [-5.5, 9.82, 19.4], [-7.32, 7.99, 21.43], [-5.48, 9.57, 21.81], [-7.31, 6.86, 21.92], [-3.67, 5.73, 22.41], [-5.35, 9.06, 24.33], [-7.3, 5.52, 24.85], [-5.58, 8.25, 25.18], [-5.92, 7.39, 26.05], [-1.83, 7.06, 6.87], [-3.66, 8.53, 7.31], [-1.83, 5.9, 7.23], [-5.5, 4.72, 7.62], [-3.67, 8.34, 9.71], [-5.5, 4.52, 10.13], [-3.67, 7.21, 10.17], [0.0, 6.07, 10.63], [-5.5, 4.2, 12.59], [-3.67, 5.76, 13.07], [-5.5, 3.07, 13.07], [-1.83, 7.32, 13.56], [-3.67, 5.45, 15.51], [-1.83, 7.01, 15.99], [-7.33, 4.32, 15.99], [-3.67, 3.19, 16.48], [-1.83, 6.7, 18.43], [-3.67, 8.26, 18.91], [-1.83, 5.57, 18.91], [-5.5, 4.44, 19.4], [-3.66, 7.97, 21.4], [-5.5, 4.2, 21.76], [-3.66, 6.86, 21.9], [-0.09, 5.75, 22.43], [-5.52, 3.85, 24.21], [-3.64, 5.29, 24.73], [-5.69, 2.78, 24.76], [-2.19, 7.08, 25.36], [-9.17, 7.06, 6.87], [0.0, 3.15, 7.31], [-9.16, 5.9, 7.23], [1.84, 4.72, 7.62], [-0.0, 2.97, 9.71], [1.84, 4.52, 10.13], [0.0, 1.83, 10.17], [-7.33, 6.07, 10.63], [1.83, 4.2, 12.59], [0.0, 0.38, 13.07], [1.83, 3.07, 13.07], [-9.17, 7.32, 13.56], [0.0, 0.07, 15.51], [-9.17, 7.01, 15.99], [0.0, 4.32, 15.99], [-7.33, 8.57, 16.48], [-9.17, 6.7, 18.43], [0.0, 2.88, 18.91], [-9.17, 5.57, 18.91], [1.83, 4.44, 19.4], [0.0, 2.6, 21.42], [1.83, 4.2, 21.83], [0.01, 1.47, 21.9], [-7.27, 5.73, 22.41], [1.82, 3.96, 24.29], [0.02, 0.04, 24.84], [1.83, 2.76, 24.56], [-9.16, 6.95, 24.82], [-1.83, 1.68, 6.87], [-3.66, 3.15, 7.31], [1.84, 5.9, 7.23], [-1.83, 4.72, 7.62], [-3.67, 2.97, 9.71], [-1.83, 4.52, 10.13], [-3.67, 1.83, 10.17], [0.0, 0.7, 10.63], [-1.83, 4.2, 12.59], [0.0, 5.76, 13.07], [-1.83, 3.07, 13.07], [-1.83, 1.94, 13.56], [0.0, 5.45, 15.51], [-1.83, 1.63, 15.99], [-3.67, 4.32, 15.99], [-0.0, 3.19, 16.48], [-1.83, 1.32, 18.43], [-3.67, 2.88, 18.91], [1.83, 5.57, 18.91], [-1.83, 4.44, 19.4], [-3.69, 2.6, 21.4], [-1.83, 4.14, 21.78], [-0.06, 6.86, 21.91], [0.01, 0.34, 22.38], [-1.9, 3.69, 24.28], [-0.07, 5.32, 24.78], [-1.92, 2.61, 24.83], [-1.93, 1.49, 25.36], [-7.65, 4.73, 37.93], [-9.6, 6.02, 37.02], [-7.27, 6.42, 36.1], [-9.2, 7.71, 35.13], [-8.69, 5.41, 34.1], [-6.34, 5.79, 33.13], [-8.25, 7.07, 32.15], [-7.73, 4.77, 31.18], [-9.66, 6.05, 30.16], [-7.3, 6.43, 29.17], [-7.42, 10.43, 28.27], [-8.81, 5.38, 27.42], [-3.37, 3.83, 37.93], [-5.32, 5.12, 37.02], [-3.0, 5.52, 36.1], [-4.92, 6.81, 35.13], [-4.41, 4.51, 34.1], [-2.06, 4.9, 33.13], [-3.97, 6.18, 32.15], [-3.46, 3.88, 31.19], [-5.37, 5.17, 30.14], [-3.02, 5.57, 29.17], [-6.81, 4.14, 28.26], [-4.51, 4.46, 27.38], [0.91, 2.93, 37.93], [-1.04, 4.22, 37.02], [1.28, 4.63, 36.1], [-0.64, 5.91, 35.13], [-0.13, 3.62, 34.1], [2.22, 4.0, 33.13], [0.31, 5.28, 32.16], [0.83, 2.97, 31.18], [-1.1, 4.27, 30.18], [1.25, 4.65, 29.2], [-2.53, 3.28, 28.33], [-0.22, 3.69, 27.41], [-5.81, 7.41, 37.93], [-7.76, 8.71, 37.02], [-5.44, 9.11, 36.1], [-7.37, 10.39, 35.13], [-6.86, 8.1, 34.1], [-4.51, 8.48, 33.13], [-6.42, 9.76, 32.15], [-5.9, 7.45, 31.15], [-7.84, 8.74, 30.15], [-5.48, 9.11, 29.2], [-9.28, 7.71, 28.26], [-7.0, 8.18, 27.4], [-1.53, 6.52, 37.93], [-3.49, 7.81, 37.02], [-4.83, 2.83, 36.1], [-6.76, 4.12, 35.13], [-2.58, 7.2, 34.1], [-3.89, 2.21, 33.13], [-5.81, 3.49, 32.15], [-1.63, 6.57, 31.17], [-3.56, 7.84, 30.13], [-4.87, 2.86, 29.23], [-4.95, 6.82, 28.16], [-2.56, 7.29, 27.24], [2.74, 5.62, 37.93], [-2.87, 1.53, 37.02], [-0.55, 1.94, 36.1], [-2.48, 3.22, 35.13], [1.7, 6.3, 34.1], [0.38, 1.31, 33.13], [-1.53, 2.59, 32.16], [2.66, 5.66, 31.18], [-2.93, 1.57, 30.17], [-0.6, 1.97, 29.2], [-0.66, 5.94, 28.3], [-2.0, 1.06, 27.24]], "relaxed_positions_A": [[-5.5, 7.06, 6.87], [-7.33, 8.53, 7.31], [-5.5, 5.9, 7.23], [-9.16, 4.72, 7.62], [-7.33, 8.34, 9.71], [-9.17, 4.52, 10.13], [-7.33, 7.21, 10.17], [-3.67, 6.07, 10.63], [-5.5, 9.58, 12.59], [-7.33, 5.76, 13.07], [-5.5, 8.45, 13.07], [-5.5, 7.32, 13.56], [-7.33, 5.45, 15.51], [-5.5, 7.01, 15.99], [-7.33, 9.7, 15.99], [-3.67, 8.57, 16.48], [-5.5, 6.7, 18.43], [-7.33, 8.26, 18.91], [-5.5, 5.57, 18.91], [-5.5, 9.82, 19.4], [-7.28, 7.91, 21.36], [-5.46, 9.57, 21.86], [-7.22, 6.8, 21.86], [-3.66, 5.74, 22.47], [-5.4, 9.11, 24.26], [-7.32, 5.46, 24.89], [-5.88, 8.44, 25.13], [-6.44, 7.75, 26.01], [-1.83, 7.06, 6.87], [-3.66, 8.53, 7.31], [-1.83, 5.9, 7.23], [-5.5, 4.72, 7.62], [-3.67, 8.34, 9.71], [-5.5, 4.52, 10.13], [-3.67, 7.21, 10.17], [0.0, 6.07, 10.63], [-5.5, 4.2, 12.59], [-3.67, 5.76, 13.07], [-5.5, 3.07, 13.07], [-1.83, 7.32, 13.56], [-3.67, 5.45, 15.51], [-1.83, 7.01, 15.99], [-7.33, 4.32, 15.99], [-3.67, 3.19, 16.48], [-1.83, 6.7, 18.43], [-3.67, 8.26, 18.91], [-1.83, 5.57, 18.91], [-5.5, 4.44, 19.4], [-3.64, 7.93, 21.37], [-5.45, 4.11, 21.84], [-3.65, 6.84, 21.92], [-0.02, 5.71, 22.35], [-5.35, 3.62, 24.26], [-3.47, 5.25, 24.86], [-5.53, 2.69, 25.0], [-2.11, 7.11, 25.78], [-9.17, 7.06, 6.87], [0.0, 3.15, 7.31], [-9.16, 5.9, 7.23], [1.84, 4.72, 7.62], [-0.0, 2.97, 9.71], [1.84, 4.52, 10.13], [0.0, 1.83, 10.17], [-7.33, 6.07, 10.63], [1.83, 4.2, 12.59], [0.0, 0.38, 13.07], [1.83, 3.07, 13.07], [-9.17, 7.32, 13.56], [0.0, 0.07, 15.51], [-9.17, 7.01, 15.99], [0.0, 4.32, 15.99], [-7.33, 8.57, 16.48], [-9.17, 6.7, 18.43], [0.0, 2.88, 18.91], [-9.17, 5.57, 18.91], [1.83, 4.44, 19.4], [0.0, 2.6, 21.33], [1.87, 4.13, 21.79], [-0.01, 1.45, 21.77], [-7.17, 5.67, 22.37], [1.98, 3.91, 24.17], [-0.07, 0.2, 24.78], [1.92, 2.68, 24.31], [-9.14, 6.86, 24.41], [-1.83, 1.68, 6.87], [-3.66, 3.15, 7.31], [1.84, 5.9, 7.23], [-1.83, 4.72, 7.62], [-3.67, 2.97, 9.71], [-1.83, 4.52, 10.13], [-3.67, 1.83, 10.17], [0.0, 0.7, 10.63], [-1.83, 4.2, 12.59], [0.0, 5.76, 13.07], [-1.83, 3.07, 13.07], [-1.83, 1.94, 13.56], [0.0, 5.45, 15.51], [-1.83, 1.63, 15.99], [-3.67, 4.32, 15.99], [0.0, 3.19, 16.48], [-1.83, 1.32, 18.43], [-3.67, 2.88, 18.91], [1.83, 5.57, 18.91], [-1.83, 4.44, 19.4], [-3.62, 2.57, 21.34], [-1.81, 4.17, 21.76], [0.01, 6.83, 21.85], [-0.02, 0.31, 22.22], [-1.8, 3.77, 24.11], [0.09, 5.15, 24.75], [-1.96, 2.67, 24.59], [-2.1, 1.56, 25.1], [-8.06, 5.11, 37.86], [-10.02, 6.4, 36.94], [-7.69, 6.81, 36.02], [-9.62, 8.09, 35.05], [-9.11, 5.79, 34.02], [-6.76, 6.18, 33.05], [-8.67, 7.46, 32.07], [-8.16, 5.16, 31.1], [-10.1, 6.44, 30.08], [-7.74, 6.85, 29.11], [-7.84, 10.83, 28.19], [-9.22, 5.83, 27.32], [-3.79, 4.21, 37.86], [-5.74, 5.51, 36.94], [-3.42, 5.91, 36.02], [-5.34, 7.19, 35.05], [-4.83, 4.9, 34.02], [-2.48, 5.28, 33.05], [-4.4, 6.56, 32.06], [-3.89, 4.27, 31.09], [-5.82, 5.55, 30.05], [-3.45, 5.96, 29.06], [-7.26, 4.56, 28.18], [-4.96, 4.87, 27.3], [0.49, 3.32, 37.86], [-1.46, 4.61, 36.94], [0.86, 5.01, 36.02], [-1.06, 6.3, 35.05], [-0.55, 4.0, 34.02], [1.8, 4.39, 33.05], [-0.13, 5.67, 32.07], [0.39, 3.38, 31.09], [-1.54, 4.67, 30.04], [0.81, 5.05, 29.08], [-2.98, 3.66, 28.19], [-0.68, 3.97, 27.29], [-6.23, 7.8, 37.86], [-8.18, 9.09, 36.94], [-5.86, 9.49, 36.02], [-7.79, 10.78, 35.05], [-7.27, 8.48, 34.02], [-4.92, 8.87, 33.05], [-6.84, 10.15, 32.07], [-6.33, 7.85, 31.08], [-8.27, 9.15, 30.07], [-5.92, 9.5, 29.1], [-9.72, 8.12, 28.21], [-7.51, 8.58, 27.26], [-1.95, 6.9, 37.86], [-3.9, 8.2, 36.94], [-5.25, 3.22, 36.02], [-7.18, 4.51, 35.05], [-3.0, 7.59, 34.02], [-4.31, 2.59, 33.05], [-6.23, 3.87, 32.06], [-2.05, 6.95, 31.06], [-4.0, 8.24, 30.05], [-5.3, 3.23, 29.11], [-5.42, 7.22, 28.1], [-3.15, 7.73, 27.26], [2.33, 6.01, 37.86], [-3.29, 1.92, 36.94], [-0.97, 2.32, 36.02], [-2.9, 3.61, 35.05], [1.28, 6.69, 34.02], [-0.04, 1.7, 33.05], [-1.96, 2.98, 32.07], [2.21, 6.06, 31.1], [-3.38, 1.96, 30.03], [-1.04, 2.35, 29.13], [-1.09, 6.36, 28.05], [-2.37, 1.47, 27.13]], "largest_force_eV_per_A": 0.102}, "notes_on_the_results": {"warnings": ["The joined cell has rearranged, moving an atom of N in CaCN₂ by 1.5 Å, and another search could end elsewhere."]}, "run_times": ["structure search with the learned potential PET-MAD and D3 (184 atoms): 558 s on 16 vCPUs (AMD EPYC).", "r²SCAN+rVV10 potentials and edges of a bulk crystal in our DFT code (4 atoms): 5 s on 16 vCPUs (AMD EPYC).", "HSE06 band edges of a bulk crystal in our DFT code (4 atoms): 8 s on 16 vCPUs (Intel Xeon).", "r²SCAN+rVV10 relaxation of a slab in our DFT code, 4 runs (72 to 184 atoms): 89 to 2,257 s each on 16 vCPUs (AMD EPYC, Intel Xeon).", "r²SCAN+rVV10 single point of a slab in our DFT code (184 atoms): 179 s on 60 vCPUs (AMD EPYC).", "r²SCAN+rVV10 single point of a slab in our DFT code, 2 runs (72 to 112 atoms): 70 to 114 s each on 16 vCPUs (AMD EPYC)."]}